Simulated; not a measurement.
{"series": "Adsorption of the compounds MI4 on α-cristobalite SiO₂(101) with 2.4 OSiMe₃ and 2.4 OH per nm²", "what_changes": "the central atom M", "about": "These values are gathered from the members' own records, and the series may have further members that aren't given here. A pair of members is compared in the methods that have both. The methods disagree on it if two put it in opposite orders, each by more than any stated margin, and it's otherwise too close to tell if one is within that margin. Signs are counted likewise. A percentage is null where the mean size is within the margin. Agreement between methods doesn't show that they're right.", "quantities": [{"quantity": "adsorption energy, in eV", "methods_and_checks": ["Plane-wave PAW DFT, with one adsorbate in a periodic slab's cell. A learned potential proposed the poses, r²SCAN+rVV10 relaxed the best, and the other functionals took its lowest structure, which they relaxed again on metals and left as it was elsewhere, so another form may be lower in them. Each value is for the lowest structure found in which the adsorbate stays whole, counted from the clean slab and the free adsorbate, and is negative for binding. A member that reacted in every start, or in effect in its lowest structure, is missing. Reactions weren't searched for and no barrier was calculated, so a member with no remark on a lower product may be only metastable too. Members can also differ in their cell, as each one's coverage shows, and unlike surfaces in their slab's thickness and in how fully they're ended."], "members": [{"member": "SiI4", "note": "0.6 per nm²; no bond to the surface, reaching below the outermost atoms; its class is unchecked against measurements; its own record has a doubt", "r²SCAN+rVV10": -0.51, "rev-vdW-DF2": -0.45, "RPBE-D3": -0.5, "HSE06-D3": -0.76, "ωB97M-V": -0.64}, {"member": "TiI4", "note": "0.6 per nm²; no bond to the surface, reaching below the outermost atoms; its class is unchecked against measurements; its own record has a doubt", "r²SCAN+rVV10": -0.54, "rev-vdW-DF2": -0.46, "RPBE-D3": -0.56, "HSE06-D3": -0.82, "ωB97M-V": -0.67}, {"member": "HfI4", "note": "0.6 per nm²; no bond to the surface, reaching below the outermost atoms; its class is unchecked against measurements; its own record has a doubt", "r²SCAN+rVV10": -0.55, "rev-vdW-DF2": -0.46, "RPBE-D3": -0.56, "HSE06-D3": -0.83, "ωB97M-V": -0.69}], "agreement": {"margin": 0.05, "all methods": {"on_each_member's_sign": {"agree": 3, "disagree": 0}, "on_each_pair's_order": {"agree": 0, "disagree": 0, "too_close_to_tell": 3}}, "rev-vdW-DF2 against r²SCAN+rVV10": {"on_each_member's_sign": {"agree": 3, "disagree": 0}, "on_each_pair's_order": {"agree": 0, "disagree": 0, "too_close_to_tell": 3}, "mean_difference": 0.0767, "mean_absolute_difference_as_percent_of_the_mean_size": 14.4, "mean_absolute_difference_in_changes_between_members_as_percent_of_their_mean_size": null}, "RPBE-D3 against r²SCAN+rVV10": {"on_each_member's_sign": {"agree": 3, "disagree": 0}, "on_each_pair's_order": {"agree": 0, "disagree": 0, "too_close_to_tell": 3}, "mean_difference": -0.00667, "mean_absolute_difference_as_percent_of_the_mean_size": 2.5, "mean_absolute_difference_in_changes_between_members_as_percent_of_their_mean_size": null}, "HSE06-D3 against r²SCAN+rVV10": {"on_each_member's_sign": {"agree": 3, "disagree": 0}, "on_each_pair's_order": {"agree": 0, "disagree": 0, "too_close_to_tell": 3}, "mean_difference": -0.27, "mean_absolute_difference_as_percent_of_the_mean_size": 50.6, "mean_absolute_difference_in_changes_between_members_as_percent_of_their_mean_size": null}, "ωB97M-V against r²SCAN+rVV10": {"on_each_member's_sign": {"agree": 3, "disagree": 0}, "on_each_pair's_order": {"agree": 0, "disagree": 0, "too_close_to_tell": 3}, "mean_difference": -0.133, "mean_absolute_difference_as_percent_of_the_mean_size": 25.0, "mean_absolute_difference_in_changes_between_members_as_percent_of_their_mean_size": null}}}]}